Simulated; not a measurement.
{"material": "F-43m ZnS(100) on P6₃mc BeO(10-10)", "family": "junctions of semiconductors and insulators", "design": {"substrate": "BeO", "film": "ZnS", "fit": 1}, "method": "One abrupt interface between two stoichiometric slabs in vacuum, at 0 K, with the film strained to the substrate. Indices are on the axes of each space group's standard setting. Each crystal was relaxed beforehand in r²SCAN+rVV10 in VASP. The learned potential PET-MAD ranked its faces and endings, and with D3 chose the arrangement, and but for magnetic metals and some other magnets set the film's thinning and inner displacements and each slab's far face, which DFT holds as they are. r²SCAN+rVV10 in our DFT code (PAW, 480 eV, dipole correction) relaxed up to 6 Å on each side of the interface, and the same atoms of each slab alone, for up to three pairs of endings. The values are those of the pair with the highest work of separation less the cost of its two cuts, which is the potential's less what the bare slabs gain in DFT. Band edges are those of the unstrained bulk crystals in HSE06, plus any spin–orbit shift from r²SCAN in VASP, lined up by the atoms' potentials in each slab's middle, and followed to the interface along any field there.", "check_against_measurements": {"summary": "The valence offsets were compared with published measurements on 103 pairs, whatever face was measured, and the conduction offsets on 40, many of them derived from measured gaps. They were 0.91 and 0.93 eV off (root mean square). Half of the valence offsets were within 0.38 eV, but 19 missed by over 1 eV, and the worst by 3.9 eV. Sorted afterwards, those with a face that is said to be made neutral by a partly filled plane, or with a warning of a field, did no better than predicting no change, and those with a gap of over 6 eV were about 1.2 eV off. The work and the dipole are unchecked. About a fifth of the library was added after this comparison: most of its magnets, ordered alloys and semimetals, every crystal of over 24 atoms, and those with Pr, Nd or a noble gas.", "properties": {"valence offset": {"bar": "missed, with a mean error in a change of 0.92 eV, against a bar of 0.35 and 1.76 for predicting no change", "least_change_taken_as_resolved": "0.95 eV"}, "conduction offset": {"bar": "missed, with a mean error in a change of 0.70 eV, against a bar of 0.35 and 1.42 for predicting no change", "least_change_taken_as_resolved": "0.95 eV"}}}, "known_limit": "Our DFT code often warns that a k-mesh, which is shifted off Γ, lacks the crystal's symmetry. For 107 bulk crystals with that warning, the HSE06 gaps were within 0.1 eV of VASP's. Its effect on the slabs is untested.", "warnings": ["Nothing tests how far the two crystals would react in time, or whether this interface could be grown. Other faces, endings or oxygen contents can give very different values."], "caution": "Some of these results are doubtful; see the notes after them.", "substrate": {"formula": "BeO", "space_group": "P6_3mc", "lattice_lengths_A": [2.689, 2.689, 4.366], "face": "(10-10)", "cells_in_the_ending": 1, "outer_planes_before_relaxing": "BeO, BeO at 0.8 Å, BeO at 2.3 Å", "on_the_relaxed_bare_face": "each element's outermost atom lies at a depth of 0.0 Å for O and 0.2 Å for Be", "hse06_gap_eV": 9.59, "r2scan_rvv10_gap_without_spin_orbit_coupling_eV": 8.51, "spin_orbit_coupling_included": false, "bare_ionisation_energy_eV": 8.48, "bare_electron_affinity_eV": -1.11}, "film": {"formula": "ZnS", "space_group": "F-43m", "lattice_lengths_A": [5.37, 5.37, 5.37], "face": "(100)", "cells_in_the_ending": 2, "outer_planes_before_relaxing": "Zn, S₂ at 1.3 Å, Zn₂ at 2.7 Å", "on_the_relaxed_bare_face": "each element's outermost atom lies at a depth of 0.0 Å for Zn and 0.2 Å for S", "note": "The lattice lengths are the unstrained crystal's, and the bare levels the strained film's.", "hse06_gap_eV": 3.4, "r2scan_rvv10_gap_without_spin_orbit_coupling_eV": 2.7, "spin_orbit_coupling_included": true, "bare_ionisation_energy_eV": 6.2, "bare_electron_affinity_eV": 2.8}, "fit": "6 cells of ZnS(100) on 7 of BeO(10-10), with [010] along [1-21-3], in 82.2 Å² and 280 atoms; the film is strained by −0.2% and −4.9% in the plane and +3.1% along its normal", "values": {"valence_offset_eV": 3.27, "conduction_offset_eV": -2.92, "work_of_separation_J_per_m2": 0.48, "shortest_distance_across_A": 2.03, "interface_dipole_eV": 1.0, "alignment": "straddling (type I), with the lower conduction edge in ZnS and the higher valence edge in ZnS"}, "standard_errors": {}, "definitions": {"valence_offset_eV": "The film's valence edge less the substrate's.", "conduction_offset_eV": "The film's conduction edge less the substrate's.", "work_of_separation_J_per_m2": "The energy to part the interface into two relaxed slabs, with the film still strained.", "shortest_distance_across_A": "The shortest distance between an atom of the substrate and one of the film.", "interface_dipole_eV": "How far joining raises the film's levels against the substrate's, from where a common vacuum level puts them."}, "search": ["the learned potential PET-MAD, with D3's dispersion, relaxed 32 placings of 2 pairs of endings, and has a work of separation of 0.61 J/m² for this one", "BeO ends, before relaxing and in one cell of its face, in BeO, BeO at 0.8 Å, BeO at 2.3 Å", "ZnS(100) is made neutral by a partly filled outer plane, and ends, before relaxing and in 2 cells of its face, in Zn, S₂ at 1.3 Å, Zn₂ at 2.7 Å"], "other_endings": ["in the same DFT with ZnS ending in S, Zn₂ at 1.3 Å, S₂ at 2.7 Å, which ranks 0.57 J/m² behind: valence offset +0.16 eV, conduction offset −6.03 eV, dipole −0.24 eV and work of separation 0.19 J/m², with a bare ionisation energy of 8.09 eV for ZnS and S–Be nearest across (its joined cell's furthest atom, of Zn, moved 0.59 Å)"], "bonding": "shortest distance across 2.03 Å (Zn–O, the film's atom first); contacts within 1.17 times their covalent radii and 0.7 Å of both atoms' shortest: Zn–O 2.4 per nm² at 2.03–2.18 Å", "structure": {"cell_A": [[2.689, 4.366, 0.0], [-13.443, 8.732, 0.0], [0.0, 0.0, 48.0]], "symbols": "Be O Be O Be O Be O Be O Be O Be O Be O Be O Be O Be O Be O Be O Be O Be O Be O Be O Be O Be O Be O Be O Be O Be O Be O Be O Be O Be O Be O Be O Be O Be O Be O Be O Be O Be O Be O Be O Be O Be O Be O Be O Be O Be O Be O Be O Be O Be O Be O Be O Be O Be O Be O Be O Be O Be O Be O Be O Be O Be O Be O Be O Be O Be O Be O Be O Be O Be O Be O Be O Be O Be O Be O Be O Be O Be O Be O Be O Be O Be O Be O Be O Be O Be O Be O Be O Be O Be O Be O Be O Be O Be O Be O Be O Be O Be O Be O Be O Be O Zn S S Zn Zn S S Zn Zn S S Zn Zn S S Zn Zn S S Zn Zn S S Zn Zn S S Zn Zn S S Zn Zn S S Zn Zn S S Zn Zn S S Zn Zn S S Zn Zn S S Zn Zn S S Zn Zn S S Zn Zn S S Zn Zn S S Zn Zn S S Zn Zn S S Zn Zn S S Zn Zn S S Zn", "substrate_atoms": 196, "positions_from_the_learned_potential_A": [[-10.76, 8.59, 7.14], [-10.76, 7.11, 6.92], [-9.41, 10.93, 7.55], [-9.41, 9.27, 7.62], [-12.1, 8.72, 9.24], [-9.41, 11.45, 9.21], [-8.07, 10.93, 9.96], [-8.07, 9.27, 9.97], [-10.75, 8.73, 11.53], [-10.75, 7.08, 11.53], [-9.41, 10.92, 12.3], [-9.41, 9.27, 12.3], [-12.1, 8.73, 13.85], [-9.41, 11.45, 13.85], [-8.07, 10.92, 14.63], [-8.07, 9.27, 14.63], [-10.75, 8.73, 16.18], [-10.75, 7.08, 16.18], [-9.41, 10.92, 16.96], [-9.41, 9.27, 16.96], [-12.11, 8.75, 18.49], [-9.41, 11.45, 18.52], [-10.76, 10.91, 19.23], [-10.75, 9.27, 19.25], [-10.8, 8.77, 20.81], [-10.76, 7.09, 20.88], [-9.43, 10.82, 21.36], [-9.48, 9.3, 21.58], [-8.07, 8.59, 7.14], [-8.07, 7.11, 6.92], [-9.41, 6.56, 7.55], [-6.72, 9.27, 7.62], [-9.41, 8.72, 9.24], [-9.41, 7.09, 9.21], [-8.07, 6.56, 9.96], [-5.38, 9.27, 9.97], [-8.07, 8.73, 11.53], [-8.07, 7.08, 11.53], [-9.41, 6.55, 12.3], [-6.72, 9.27, 12.3], [-9.41, 8.73, 13.85], [-9.41, 7.08, 13.85], [-8.07, 6.55, 14.63], [-5.38, 9.27, 14.63], [-8.07, 8.73, 16.18], [-8.07, 7.08, 16.18], [-9.41, 6.55, 16.96], [-6.72, 9.27, 16.96], [-9.41, 8.74, 18.5], [-9.41, 7.08, 18.52], [-8.07, 10.89, 19.23], [-8.08, 9.27, 19.29], [-8.07, 8.75, 20.91], [-8.09, 7.1, 20.86], [-9.42, 6.39, 21.35], [-6.73, 9.28, 21.52], [-5.38, 4.23, 7.14], [-2.69, 7.11, 6.92], [-4.03, 6.56, 7.55], [-4.04, 4.9, 7.62], [-4.03, 8.72, 9.24], [-4.03, 7.09, 9.21], [-2.69, 6.56, 9.96], [-2.69, 4.9, 9.97], [-5.38, 4.37, 11.53], [-2.69, 7.08, 11.53], [-4.03, 6.55, 12.3], [-4.03, 4.9, 12.3], [-4.03, 8.73, 13.85], [-4.03, 7.08, 13.85], [-2.69, 6.55, 14.63], [-2.69, 4.9, 14.63], [-5.38, 4.37, 16.18], [-2.69, 7.08, 16.18], [-4.03, 6.55, 16.96], [-4.03, 4.9, 16.96], [-6.71, 4.37, 18.51], [-4.02, 7.08, 18.54], [-5.34, 6.53, 19.26], [-5.38, 4.9, 19.27], [-5.33, 4.35, 20.86], [-2.66, 7.07, 20.94], [-3.99, 6.43, 21.58], [-4.03, 4.9, 21.51], [-5.38, 8.59, 7.14], [-5.38, 7.11, 6.92], [-6.72, 6.56, 7.55], [-6.72, 4.9, 7.62], [-6.72, 8.72, 9.24], [-6.72, 7.09, 9.21], [-5.38, 6.56, 9.96], [-5.38, 4.9, 9.97], [-5.38, 8.73, 11.53], [-5.38, 7.08, 11.53], [-6.72, 6.55, 12.3], [-6.72, 4.9, 12.3], [-6.72, 8.73, 13.85], [-6.72, 7.08, 13.85], [-5.38, 6.55, 14.63], [-5.38, 4.9, 14.63], [-5.38, 8.73, 16.18], [-5.38, 7.08, 16.18], [-6.72, 6.55, 16.96], [-6.72, 4.9, 16.96], [-6.72, 8.74, 18.52], [-6.71, 7.09, 18.54], [-8.07, 6.53, 19.22], [-5.36, 9.27, 19.29], [-5.37, 8.75, 20.93], [-5.34, 7.1, 20.9], [-6.72, 6.48, 21.26], [-6.66, 4.97, 21.6], [-2.69, 4.23, 7.14], [-2.69, 2.74, 6.92], [-1.35, 6.56, 7.55], [-1.35, 4.9, 7.62], [-4.03, 4.35, 9.24], [-4.03, 2.72, 9.21], [-2.69, 2.19, 9.96], [-0.0, 4.9, 9.97], [-2.69, 4.37, 11.53], [-2.69, 2.72, 11.53], [-1.34, 6.55, 12.3], [-1.34, 4.9, 12.3], [-4.03, 4.37, 13.85], [-4.03, 2.72, 13.85], [-2.69, 2.18, 14.63], [-0.0, 4.9, 14.63], [-2.69, 4.37, 16.18], [-2.69, 2.72, 16.18], [-1.34, 6.55, 16.96], [-1.34, 4.9, 16.96], [-4.03, 4.37, 18.5], [-4.04, 2.73, 18.52], [-2.67, 6.53, 19.3], [-2.67, 4.9, 19.28], [-2.71, 4.38, 20.85], [-2.69, 2.71, 20.85], [-1.3, 6.5, 21.63], [-1.36, 4.89, 21.66], [-10.76, 12.96, 7.14], [-10.76, 11.48, 6.92], [1.34, 2.2, 7.55], [-12.1, 9.27, 7.62], [1.34, 4.35, 9.24], [1.34, 2.72, 9.21], [-10.76, 10.93, 9.96], [-10.75, 9.27, 9.97], [-10.75, 13.1, 11.53], [-10.75, 11.45, 11.53], [-12.1, 10.92, 12.3], [-12.1, 9.27, 12.3], [1.34, 4.37, 13.85], [1.34, 2.72, 13.85], [-10.75, 10.92, 14.63], [-10.75, 9.27, 14.63], [-10.75, 13.1, 16.18], [-10.75, 11.45, 16.18], [-12.1, 10.92, 16.96], [-12.1, 9.27, 16.96], [1.34, 4.38, 18.5], [1.34, 2.73, 18.51], [-0.0, 2.17, 19.22], [-0.0, 0.54, 19.25], [0.0, 0.04, 20.89], [-10.75, 11.48, 20.86], [-12.12, 10.85, 21.37], [-12.09, 9.35, 21.47], [-0.0, 4.23, 7.14], [-0.0, 2.74, 6.92], [-1.35, 2.2, 7.55], [1.34, 4.9, 7.62], [-1.34, 4.35, 9.24], [-1.35, 2.72, 9.21], [-0.0, 2.19, 9.96], [-0.0, 0.54, 9.97], [-0.0, 4.37, 11.53], [-0.0, 2.72, 11.53], [-1.34, 2.18, 12.3], [1.34, 4.9, 12.3], [-1.34, 4.37, 13.85], [-1.34, 2.72, 13.85], [-0.0, 2.18, 14.63], [-0.0, 0.53, 14.63], [-0.0, 4.37, 16.18], [-0.0, 2.72, 16.18], [-1.34, 2.18, 16.96], [1.34, 4.9, 16.96], [-1.35, 4.37, 18.5], [-1.35, 2.72, 18.51], [-2.71, 2.17, 19.24], [-0.02, 4.91, 19.28], [0.01, 4.39, 20.87], [-0.02, 2.75, 20.83], [-1.34, 2.02, 21.26], [1.34, 4.93, 21.5], [-8.14, 7.46, 41.08], [-7.65, 5.42, 40.86], [-4.14, 6.6, 40.86], [-6.79, 9.64, 39.4], [-5.89, 6.0, 39.43], [-6.35, 7.81, 38.04], [-5.43, 4.19, 38.04], [-8.13, 7.46, 36.62], [-4.55, 8.19, 36.64], [-7.69, 5.64, 35.28], [-4.1, 6.37, 35.28], [-2.31, 6.73, 33.87], [-5.89, 6.0, 33.87], [-6.34, 7.82, 32.51], [-5.44, 4.19, 32.51], [-8.13, 7.46, 31.1], [-4.55, 8.19, 31.1], [-7.69, 5.64, 29.74], [-4.1, 6.37, 29.74], [-2.3, 6.71, 28.29], [-5.88, 5.92, 28.34], [-6.3, 7.78, 27.09], [-5.43, 4.16, 26.89], [-3.68, 4.56, 25.43], [-4.65, 8.17, 25.57], [-7.97, 5.65, 24.37], [-4.08, 6.46, 24.01], [-6.0, 5.44, 23.51], [-3.66, 4.55, 41.08], [-3.17, 2.5, 40.86], [0.34, 3.69, 40.86], [-2.31, 6.73, 39.4], [-1.41, 3.09, 39.43], [-1.87, 4.9, 38.04], [-0.95, 1.28, 38.04], [-3.65, 4.55, 36.62], [-0.07, 5.28, 36.64], [-3.2, 2.73, 35.28], [0.38, 3.46, 35.28], [2.17, 3.82, 33.87], [-1.41, 3.09, 33.87], [-1.86, 4.91, 32.51], [-0.96, 1.27, 32.51], [-3.65, 4.55, 31.1], [-0.07, 5.28, 31.1], [-3.2, 2.73, 29.74], [0.38, 3.46, 29.74], [2.16, 3.84, 28.31], [-1.42, 3.14, 28.3], [-1.85, 4.92, 26.84], [-0.99, 1.31, 26.96], [0.79, 1.58, 25.5], [0.03, 5.3, 25.43], [-3.33, 2.74, 23.93], [0.57, 3.44, 24.14], [-1.45, 3.85, 23.36], [0.82, 1.64, 41.08], [-12.13, 8.33, 40.86], [-8.62, 9.51, 40.86], [2.17, 3.82, 39.4], [-10.38, 8.91, 39.43], [-10.84, 10.72, 38.04], [-9.91, 7.1, 38.04], [0.83, 1.64, 36.62], [-9.03, 11.1, 36.64], [-12.17, 8.55, 35.28], [-8.58, 9.28, 35.28], [-6.79, 9.64, 33.87], [-10.37, 8.91, 33.87], [-10.82, 10.73, 32.51], [-9.93, 7.1, 32.51], [0.83, 1.64, 31.1], [-9.03, 11.1, 31.1], [-12.17, 8.55, 29.74], [-8.58, 9.28, 29.74], [-6.79, 9.64, 28.36], [-10.39, 8.96, 28.36], [-10.89, 10.74, 27.0], [-9.91, 7.13, 27.11], [-8.12, 7.5, 25.71], [-9.01, 11.11, 25.71], [-12.25, 8.4, 24.25], [-8.3, 9.36, 24.42], [-10.25, 8.97, 23.57]], "relaxed_positions_A": [[-10.76, 8.59, 7.14], [-10.76, 7.11, 6.92], [-9.41, 10.93, 7.55], [-9.41, 9.27, 7.62], [-12.1, 8.72, 9.24], [-9.41, 11.45, 9.21], [-8.07, 10.93, 9.96], [-8.07, 9.27, 9.97], [-10.75, 8.73, 11.53], [-10.75, 7.08, 11.53], [-9.41, 10.92, 12.3], [-9.41, 9.27, 12.3], [-12.1, 8.73, 13.85], [-9.41, 11.45, 13.85], [-8.07, 10.92, 14.63], [-8.07, 9.27, 14.63], [-10.75, 8.73, 16.18], [-10.75, 7.08, 16.18], [-9.41, 10.92, 16.96], [-9.41, 9.27, 16.96], [-12.11, 8.75, 18.51], [-9.41, 11.45, 18.52], [-10.76, 10.92, 19.26], [-10.75, 9.27, 19.25], [-10.79, 8.77, 20.85], [-10.76, 7.09, 20.89], [-9.43, 10.83, 21.41], [-9.47, 9.31, 21.58], [-8.07, 8.59, 7.14], [-8.07, 7.11, 6.92], [-9.41, 6.56, 7.55], [-6.72, 9.27, 7.62], [-9.41, 8.72, 9.24], [-9.41, 7.09, 9.21], [-8.07, 6.56, 9.96], [-5.38, 9.27, 9.97], [-8.07, 8.73, 11.53], [-8.07, 7.08, 11.53], [-9.41, 6.55, 12.3], [-6.72, 9.27, 12.3], [-9.41, 8.73, 13.85], [-9.41, 7.08, 13.85], [-8.07, 6.55, 14.63], [-5.38, 9.27, 14.63], [-8.07, 8.73, 16.18], [-8.07, 7.08, 16.18], [-9.41, 6.55, 16.96], [-6.72, 9.27, 16.96], [-9.41, 8.74, 18.51], [-9.41, 7.08, 18.52], [-8.07, 10.9, 19.26], [-8.08, 9.27, 19.28], [-8.08, 8.75, 20.94], [-8.08, 7.09, 20.87], [-9.41, 6.4, 21.4], [-6.73, 9.28, 21.52], [-5.38, 4.23, 7.14], [-2.69, 7.11, 6.92], [-4.03, 6.56, 7.55], [-4.04, 4.9, 7.62], [-4.03, 8.72, 9.24], [-4.03, 7.09, 9.21], [-2.69, 6.56, 9.96], [-2.69, 4.9, 9.97], [-5.38, 4.37, 11.53], [-2.69, 7.08, 11.53], [-4.03, 6.55, 12.3], [-4.03, 4.9, 12.3], [-4.03, 8.73, 13.85], [-4.03, 7.08, 13.85], [-2.69, 6.55, 14.63], [-2.69, 4.9, 14.63], [-5.38, 4.37, 16.18], [-2.69, 7.08, 16.18], [-4.03, 6.55, 16.96], [-4.03, 4.9, 16.96], [-6.71, 4.37, 18.52], [-4.02, 7.08, 18.53], [-5.35, 6.54, 19.28], [-5.38, 4.9, 19.28], [-5.34, 4.35, 20.89], [-2.66, 7.07, 20.94], [-4.0, 6.42, 21.59], [-4.02, 4.9, 21.52], [-5.38, 8.59, 7.14], [-5.38, 7.11, 6.92], [-6.72, 6.56, 7.55], [-6.72, 4.9, 7.62], [-6.72, 8.72, 9.24], [-6.72, 7.09, 9.21], [-5.38, 6.56, 9.96], [-5.38, 4.9, 9.97], [-5.38, 8.73, 11.53], [-5.38, 7.08, 11.53], [-6.72, 6.55, 12.3], [-6.72, 4.9, 12.3], [-6.72, 8.73, 13.85], [-6.72, 7.08, 13.85], [-5.38, 6.55, 14.63], [-5.38, 4.9, 14.63], [-5.38, 8.73, 16.18], [-5.38, 7.08, 16.18], [-6.72, 6.55, 16.96], [-6.72, 4.9, 16.96], [-6.72, 8.74, 18.53], [-6.71, 7.09, 18.53], [-8.07, 6.54, 19.24], [-5.36, 9.27, 19.29], [-5.37, 8.74, 20.95], [-5.35, 7.1, 20.9], [-6.72, 6.47, 21.32], [-6.66, 4.97, 21.6], [-2.69, 4.23, 7.14], [-2.69, 2.74, 6.92], [-1.35, 6.56, 7.55], [-1.35, 4.9, 7.62], [-4.03, 4.35, 9.24], [-4.03, 2.72, 9.21], [-2.69, 2.19, 9.96], [0.0, 4.9, 9.97], [-2.69, 4.37, 11.53], [-2.69, 2.72, 11.53], [-1.34, 6.55, 12.3], [-1.34, 4.9, 12.3], [-4.03, 4.37, 13.85], [-4.03, 2.72, 13.85], [-2.69, 2.18, 14.63], [0.0, 4.9, 14.63], [-2.69, 4.37, 16.18], [-2.69, 2.72, 16.18], [-1.34, 6.55, 16.96], [-1.34, 4.9, 16.96], [-4.03, 4.37, 18.52], [-4.04, 2.72, 18.52], [-2.68, 6.54, 19.31], [-2.67, 4.9, 19.28], [-2.71, 4.37, 20.87], [-2.69, 2.71, 20.85], [-1.31, 6.49, 21.64], [-1.36, 4.89, 21.67], [-10.76, 12.96, 7.14], [-10.76, 11.48, 6.92], [1.34, 2.2, 7.55], [-12.1, 9.27, 7.62], [1.34, 4.35, 9.24], [1.34, 2.72, 9.21], [-10.76, 10.93, 9.96], [-10.75, 9.27, 9.97], [-10.75, 13.1, 11.53], [-10.75, 11.45, 11.53], [-12.1, 10.92, 12.3], [-12.1, 9.27, 12.3], [1.34, 4.37, 13.85], [1.34, 2.72, 13.85], [-10.75, 10.92, 14.63], [-10.75, 9.27, 14.63], [-10.75, 13.1, 16.18], [-10.75, 11.45, 16.18], [-12.1, 10.92, 16.96], [-12.1, 9.27, 16.96], [1.34, 4.38, 18.52], [1.34, 2.72, 18.51], [-0.0, 2.17, 19.24], [-0.0, 0.54, 19.25], [0.0, 0.04, 20.92], [-10.75, 11.48, 20.87], [-12.12, 10.86, 21.41], [-12.09, 9.36, 21.48], [-0.0, 4.23, 7.14], [-0.0, 2.74, 6.92], [-1.35, 2.2, 7.55], [1.34, 4.9, 7.62], [-1.34, 4.35, 9.24], [-1.35, 2.72, 9.21], [-0.0, 2.19, 9.96], [0.0, 0.54, 9.97], [0.0, 4.37, 11.53], [0.0, 2.72, 11.53], [-1.34, 2.18, 12.3], [1.34, 4.9, 12.3], [-1.34, 4.37, 13.85], [-1.34, 2.72, 13.85], [0.0, 2.18, 14.63], [0.0, 0.53, 14.63], [0.0, 4.37, 16.18], [0.0, 2.72, 16.18], [-1.34, 2.18, 16.96], [1.34, 4.9, 16.96], [-1.35, 4.37, 18.51], [-1.35, 2.72, 18.51], [-2.71, 2.17, 19.26], [-0.02, 4.9, 19.28], [0.01, 4.39, 20.89], [-0.02, 2.74, 20.83], [-1.34, 2.04, 21.31], [1.34, 4.94, 21.51], [-8.15, 7.43, 41.11], [-7.66, 5.38, 40.9], [-4.16, 6.56, 40.9], [-6.81, 9.61, 39.43], [-5.91, 5.97, 39.46], [-6.37, 7.78, 38.08], [-5.45, 4.16, 38.08], [-8.15, 7.43, 36.65], [-4.56, 8.15, 36.67], [-7.7, 5.61, 35.31], [-4.12, 6.33, 35.31], [-2.32, 6.7, 33.91], [-5.91, 5.97, 33.91], [-6.36, 7.79, 32.54], [-5.46, 4.15, 32.54], [-8.15, 7.42, 31.14], [-4.56, 8.15, 31.14], [-7.7, 5.61, 29.78], [-4.12, 6.33, 29.78], [-2.32, 6.68, 28.33], [-5.89, 5.9, 28.39], [-6.31, 7.75, 27.11], [-5.44, 4.13, 26.93], [-3.68, 4.54, 25.48], [-4.66, 8.16, 25.6], [-8.0, 5.64, 24.37], [-4.05, 6.46, 24.04], [-5.99, 5.49, 23.6], [-3.67, 4.52, 41.11], [-3.18, 2.47, 40.9], [0.32, 3.65, 40.9], [-2.33, 6.7, 39.43], [-1.43, 3.06, 39.46], [-1.89, 4.87, 38.08], [-0.97, 1.25, 38.08], [-3.67, 4.51, 36.65], [-0.08, 5.24, 36.67], [-3.22, 2.7, 35.31], [0.36, 3.42, 35.31], [2.16, 3.79, 33.91], [-1.43, 3.06, 33.91], [-1.88, 4.88, 32.54], [-0.98, 1.24, 32.54], [-3.67, 4.51, 31.14], [-0.08, 5.24, 31.14], [-3.22, 2.7, 29.78], [0.36, 3.42, 29.78], [2.15, 3.8, 28.36], [-1.43, 3.1, 28.34], [-1.86, 4.89, 26.86], [-1.01, 1.27, 26.99], [0.77, 1.54, 25.53], [0.02, 5.26, 25.46], [-3.34, 2.71, 23.95], [0.56, 3.39, 24.14], [-1.47, 3.85, 23.4], [0.81, 1.61, 41.11], [-12.15, 8.29, 40.9], [-8.64, 9.47, 40.9], [2.16, 3.78, 39.43], [-10.39, 8.88, 39.46], [-10.85, 10.69, 38.08], [-9.93, 7.07, 38.08], [0.81, 1.6, 36.65], [-9.05, 11.06, 36.67], [-12.18, 8.52, 35.31], [-8.6, 9.24, 35.31], [-6.8, 9.61, 33.91], [-10.39, 8.88, 33.91], [-10.84, 10.7, 32.54], [-9.94, 7.06, 32.54], [0.81, 1.6, 31.14], [-9.05, 11.06, 31.14], [-12.18, 8.52, 29.78], [-8.6, 9.24, 29.78], [-6.8, 9.6, 28.4], [-10.4, 8.93, 28.4], [-10.92, 10.69, 27.02], [-9.93, 7.09, 27.14], [-8.13, 7.46, 25.76], [-9.03, 11.06, 25.76], [-12.29, 8.34, 24.25], [-8.31, 9.32, 24.45], [-10.27, 8.9, 23.69]], "largest_force_eV_per_A": 0.051}, "notes_on_the_results": {"warnings": ["ZnS's bare levels, and so the dipole, are those of its partly filled plane, and may be far from a real surface's. So may the line-up, where the crystals hardly bond."]}, "run_times": ["structure search with the learned potential PET-MAD and D3 (280 atoms): 766 s on 16 vCPUs (AMD EPYC).", "r²SCAN+rVV10 potentials and edges of a bulk crystal in our DFT code, 2 runs (2 to 4 atoms): 3 to 4 s each on 16 vCPUs (AMD EPYC).", "HSE06 band edges of a bulk crystal in our DFT code, 2 runs (2 to 4 atoms): 4 to 9 s each on 16 vCPUs (AMD EPYC, Intel Xeon).", "r²SCAN+rVV10 relaxation of a slab in our DFT code, 5 runs (84 to 280 atoms): 40 to 802 s each on 16 vCPUs (AMD EPYC).", "r²SCAN+rVV10 single point of a slab in our DFT code, 5 runs (84 to 280 atoms): 49 to 432 s each on 16 vCPUs (AMD EPYC, Intel Xeon)."]}